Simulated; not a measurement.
{"formula": "Eu3TaO6", "space_group": "R-3", "property": "orbital make-up of the electronic states", "method": {"name": "r²SCAN, with Löwdin's projections of the states", "program": "our DFT code", "known_error": "In our tests on 61 crystals, our DFT code and VASP agreed within 0.05 eV on a centre and 1 point on a share nine times in ten, but another choice of orbitals often changes a share by 10 to 60% of itself, and typically moves a centre by 0.1 eV, or by 0.3 for an early metal's d and 0.7 for a metal's p."}, "notes": ["Our DFT code projects the states on free atoms' orbitals, made orthogonal by Löwdin's method, and our own script averages over energy, so counts and shares are approximate.", "A shell's centre is the mean energy of the middle 80% of its filled states, over all its element's atoms, and its marks are the means around their 10% and 90% points. Its count includes its share of the bonds, so a formally empty shell has one too.", "What a shell has below the lowest energy that is counted, as in the 2s bands of N, O and F, is left out, so its count can be short.", "Energies are from the Fermi level, and states are counted down to −12 eV. A shell may have gaps between its marks, so its centre is a mean and needn't be a level. Weight in a distant band can pull a mark far out, and the centre too.", "Densities of states are of both spins, and are converged to about 5%, except beside narrow peaks and in dips. Those at the Fermi level are averaged over about 0.1 eV, so beside a steep edge they take in its tail.", "The rest of the states lies in shells that aren't named, such as most elements' outer s, or in no orbital, as between the atoms. Most metals' empty p shells aren't projected on, so their neighbours' counts and shares take in part of that weight.", "The d shell of Eu is wide enough to take in part of the neighbours' states, so its weight in the filled states and at the Fermi level can be too high.", "These states are calculated without spin–orbit coupling, which would split Eu 4f and Ta 5d.", "The remaining notes are on the crystal's structure and ground state.", "r²SCAN can make the volume of a compound of divalent Eu 5% too small.", "r²SCAN can choose the wrong magnetic order in a metal."], "caution": "The crystal's structure or ground state is in some doubt; see the notes after the results.", "values": {"filled_shells": {"Eu 5d": {"electrons_per_atom": 0.9, "centre_eV": -5.11, "lower_mark_eV": -6.6, "upper_mark_eV": -3.5}, "Eu 4f": {"electrons_per_atom": 6.6, "centre_eV": -0.49, "lower_mark_eV": -0.7, "upper_mark_eV": -0.2}, "Ta 5d": {"electrons_per_atom": 2.3, "centre_eV": -6.23, "lower_mark_eV": -6.7, "upper_mark_eV": -5.3}, "O 2p": {"electrons_per_atom": 4.9, "centre_eV": -4.8, "lower_mark_eV": -6.5, "upper_mark_eV": -3.6}}, "states_at_the_fermi_level_per_eV_per_atom": 1.15, "mean_states_per_eV_per_atom_in_ranges_from_the_fermi_level": {"−1.5 to 0 eV": 1.33, "−0.3 to 0 eV": 1.27, "0 to 0.3 eV": 0.36, "0 to 1.5 eV": 0.083}, "shares_at_the_fermi_level_percent": {"Eu 4f": 95, "O 2p": 3, "Eu 5d": 1, "the rest": 1}, "states_at_the_fermi_level_per_eV_per_atom_of_its_element": {"Eu 5d": 0.039, "Eu 4f": 3.64, "Ta 5d": 0.035, "O 2p": 0.059}}, "structure": {"cell": {"a": 9.738, "c": 11.329}, "sites": [["Eu", "18f", 0.0401, 0.2686, 0.2066], ["Ta", "3a", 0, 0, 0], ["Ta", "3b", 0, 0, 0.5], ["O", "18f", 0.0261, 0.1765, 0.8944], ["O", "18f", 0.0281, 0.1874, 0.4053]], "relaxed_in": "r²SCAN", "starting_structure": "a guess, made by putting other elements into another crystal's structure, and relaxing or resizing it with learned potentials"}, "ground_state": {"method": "r²SCAN", "program": "our DFT code", "energy_above_hull_meV_per_atom": 0, "magnetic_order": "ferromagnetic"}, "notes_on_the_results": {"notes": ["Within 1.5 eV of the Fermi level the density of states, per eV and atom and averaged over about 0.1 eV, is highest (3.48) at −0.65 eV. It stays above half of that from −0.78 to −0.23 eV. Unaveraged, it is under 0.002, as in a gap or a very light band, from about −3.27 to −0.82 eV.", "The remaining notes are on the crystal's structure and ground state.", "r²SCAN puts europium's filled 4f states too high, which often closes a gap, and then makes its magnetic order unreliable. In that functional the crystal's electrons nearly fill whole bands, so the real one may well be a semiconductor."]}, "run_times": {"this_property": ["Our DFT code, r²SCAN single point with density of states (20 atoms, 6×6×6 k-mesh, 10×10×10 k-mesh for the density of states, spin-polarised): 3.4 min on 16 vCPUs (Intel Xeon)."]}}